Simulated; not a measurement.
{"material": "amorphous Si₆₇Y₃₃ oxynitride with 29% N", "family": "silicate, aluminate and oxynitride glasses", "design": {"Al": 0, "Mg": 0, "Sr": 0, "La": 0, "Y": 33, "Sc": 0, "Ta": 0, "Ti": 0, "nitrogen": 29}, "nominal_atomic_percent": {"Si": 25.74, "Y": 12.68, "O": 43.72, "N": 17.86}, "method": "One small cell of this glass, which a learned potential quenched from the melt. r²SCAN in the DFT code relaxed the atoms without spin, in a cell whose volume the potential had set, and HSE06 was run on the result. A gap lies between a cell's highest filled and lowest empty levels at Γ, so tail and defect states count. The formation energy is from the elements' crystals and O₂ and N₂ molecules, with no correction. The quench is many orders of magnitude faster than any real melt's, and the glass has no hydrogen or pores, so a deposited film may be denser or lighter. This composition may crystallise, unmix or lose nitrogen when it is really melted.", "check_against_measurements": "None of these values has been checked against measurements.", "atoms_in_the_cell": {"N": 14, "O": 34, "Si": 20, "Y": 10}, "shows_crystalline_order": false, "formation_energy_ev_per_atom": -2.639, "r2scan_gap_ev": 3.934, "hse06_gap_ev": 4.802, "relaxation": {"converged": true, "steps": 8, "energy_change_ev": -0.099, "largest_force_left_ev_per_angstrom": 0.039}, "structure_from_the_learned_potential": {"cubic_cell_side_angstrom": 10.068, "positions_angstrom": {"N": [[9.03, 4.692, 0.129], [6.027, 2.656, 4.302], [2.617, 9.414, 5.625], [8.634, 2.125, 3.708], [7.826, 0.218, 9.428], [7.483, 6.426, 0.979], [0.161, 2.275, 9.167], [0.244, 7.305, 10.047], [0.935, 7.687, 7.193], [5.888, 8.231, 9.329], [0.801, 0.658, 4.062], [1.014, 4.9, 8.176], [9.278, 10.055, 1.858], [6.685, 9.395, 6.758]], "O": [[2.966, 1.576, 9.011], [0.765, 5.859, 4.776], [4.344, 6.135, 8.858], [5.755, 8.571, 4.455], [3.11, 6.684, 5.772], [6.144, 4.34, 9.703], [8.907, 1.219, 7.144], [5.083, 7.072, 1.759], [7.892, 7.216, 5.28], [2.066, 3.579, 0.568], [0.506, 3.955, 3.093], [6.867, 8.964, 1.602], [2.324, 8.616, 2.988], [3.037, 7.931, 0.01], [1.812, 1.117, 1.12], [9.628, 6.283, 2.405], [8.62, 4.075, 7.616], [8.475, 7.923, 8.17], [3.913, 3.872, 8.236], [3.698, 8.434, 7.628], [2.739, 2.253, 6.582], [3.353, 3.826, 4.52], [2.194, 5.904, 2.38], [3.488, 0.842, 3.703], [6.952, 1.473, 1.719], [0.32, 9.752, 8.837], [8.438, 4.536, 4.774], [6.076, 4.732, 7.055], [4.422, 3.452, 2.278], [8.302, 9.646, 4.467], [5.226, 1.772, 7.279], [0.479, 3.128, 5.55], [7.265, 4.01, 2.14], [5.373, 5.363, 3.981]], "Si": [[9.28, 0.493, 3.476], [1.726, 2.156, 9.947], [9.558, 3.412, 4.313], [9.213, 6.314, 0.76], [2.489, 7.992, 6.549], [7.137, 9.006, 8.332], [3.788, 2.288, 7.803], [4.831, 3.814, 3.799], [9.795, 3.984, 8.764], [4.253, 7.815, 9.004], [0.034, 8.113, 8.529], [0.853, 5.594, 3.195], [7.199, 8.715, 5.289], [7.371, 4.696, 0.626], [2.259, 9.868, 4.036], [7.111, 2.504, 2.968], [9.225, 0.926, 8.708], [7.77, 0.161, 1.132], [5.251, 4.827, 8.401], [6.264, 7.676, 0.878]], "Y": [[9.323, 6.006, 6.485], [7.167, 2.904, 6.416], [2.25, 5.673, 9.965], [7.325, 6.052, 3.492], [4.793, 0.31, 5.544], [2.486, 2.639, 2.689], [2.255, 4.578, 6.25], [0.926, 1.066, 6.314], [1.273, 9.091, 1.124], [3.902, 7.056, 3.584]]}}, "structure_relaxed_by_dft": {"cubic_cell_side_angstrom": 10.068, "positions_angstrom": {"N": [[9.019, 4.72, 0.093], [6.047, 2.69, 4.298], [2.616, 9.389, 5.609], [8.646, 2.121, 3.708], [7.825, 0.213, 9.441], [7.483, 6.442, 1.001], [0.136, 2.29, 9.191], [0.254, 7.306, 10.041], [0.941, 7.709, 7.196], [5.898, 8.217, 9.332], [0.754, 0.591, 4.11], [1.01, 4.897, 8.155], [9.276, 10.022, 1.867], [6.668, 9.393, 6.767]], "O": [[2.92, 1.567, 9.01], [0.778, 5.872, 4.781], [4.341, 6.134, 8.8], [5.698, 8.561, 4.482], [3.111, 6.657, 5.79], [6.167, 4.369, 9.683], [8.914, 1.205, 7.161], [5.068, 7.074, 1.756], [7.882, 7.235, 5.276], [2.071, 3.585, 0.557], [0.525, 3.959, 3.092], [6.854, 8.973, 1.623], [2.326, 8.62, 2.981], [3.038, 7.926, 10.017], [1.787, 1.134, 1.139], [9.633, 6.288, 2.406], [8.628, 4.053, 7.595], [8.485, 7.937, 8.165], [3.904, 3.853, 8.282], [3.751, 8.446, 7.585], [2.786, 2.229, 6.574], [3.39, 3.842, 4.499], [2.2, 5.904, 2.378], [3.433, 0.866, 3.728], [6.958, 1.464, 1.74], [0.328, 9.761, 8.861], [8.476, 4.54, 4.768], [6.043, 4.678, 7.038], [4.456, 3.477, 2.257], [8.196, 9.672, 4.437], [5.223, 1.756, 7.336], [0.498, 3.12, 5.546], [7.27, 4.015, 2.132], [5.405, 5.384, 3.972]], "Si": [[9.257, 0.472, 3.487], [1.699, 2.16, 9.963], [9.579, 3.401, 4.301], [9.216, 6.322, 0.756], [2.501, 7.978, 6.549], [7.134, 9.018, 8.334], [3.783, 2.278, 7.837], [4.859, 3.841, 3.777], [9.791, 3.982, 8.747], [4.27, 7.814, 8.97], [0.039, 8.13, 8.53], [0.858, 5.595, 3.195], [7.153, 8.717, 5.295], [7.372, 4.716, 0.625], [2.232, 9.861, 4.033], [7.123, 2.511, 2.973], [9.228, 0.93, 8.729], [7.772, 0.156, 1.139], [5.246, 4.807, 8.39], [6.255, 7.684, 0.892]], "Y": [[9.328, 6.015, 6.482], [7.156, 2.855, 6.433], [2.253, 5.674, 9.94], [7.364, 6.054, 3.49], [4.721, 0.297, 5.587], [2.542, 2.663, 2.674], [2.262, 4.55, 6.217], [0.935, 1.055, 6.318], [1.287, 9.101, 1.126], [3.934, 7.089, 3.614]]}}, "run_times": ["a learned potential's quench at 7 K/ps in LAMMPS, 4 melts to a run, 4 runs (398 to 401 atoms): 3,495 to 5,015 s each on 4 vCPUs (AMD EPYC, Intel Xeon).", "a learned potential's quench of 6 small cells in LAMMPS (78 atoms): 282 s on 4 vCPUs (AMD EPYC).", "r²SCAN relaxation, 6 runs (78 to 81 atoms): 30 to 42 s each on 16 vCPUs (AMD EPYC, Intel Xeon).", "r²SCAN single point, 6 runs (78 to 81 atoms): 6 to 10 s each on 16 vCPUs (AMD EPYC, Intel Xeon).", "HSE06 single point, 6 runs (78 to 81 atoms): 12 to 32 s each on 16 vCPUs (AMD EPYC, Intel Xeon)."]}